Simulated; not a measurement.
{"material": "Immm Na₂PtO₂(001) on Pnma Ca₂Si(100)", "family": "junctions of semiconductors and insulators", "design": {"substrate": "Ca2Si", "film": "Na2PtO2", "fit": 1}, "method": "One abrupt interface between two stoichiometric slabs in vacuum, at 0 K, with the film strained to the substrate. Indices are on the axes of each space group's standard setting. Each crystal was relaxed beforehand in r²SCAN+rVV10 in VASP. The learned potential PET-MAD ranked its faces and endings, and with D3 chose the arrangement, and but for magnetic metals and some other magnets set the film's thinning and inner displacements and each slab's far face, which DFT holds as they are. r²SCAN+rVV10 in our DFT code (PAW, 480 eV, dipole correction) relaxed up to 6 Å on each side of the interface, and the same atoms of each slab alone, for up to three pairs of endings. The values are those of the pair with the highest work of separation less the cost of its two cuts, which is the potential's less what the bare slabs gain in DFT. Band edges are those of the unstrained bulk crystals in HSE06, plus any spin–orbit shift from r²SCAN in VASP, lined up by the atoms' potentials in each slab's middle, and followed to the interface along any field there.", "check_against_measurements": {"summary": "The valence offsets were compared with published measurements on 103 pairs, whatever face was measured, and the conduction offsets on 40, many of them derived from measured gaps. They were 0.91 and 0.93 eV off (root mean square). Half of the valence offsets were within 0.38 eV, but 19 missed by over 1 eV, and the worst by 3.9 eV. Sorted afterwards, those with a face that is said to be made neutral by a partly filled plane, or with a warning of a field, did no better than predicting no change, and those with a gap of over 6 eV were about 1.2 eV off. The work and the dipole are unchecked. About a fifth of the library was added after this comparison: most of its magnets, ordered alloys and semimetals, every crystal of over 24 atoms, and those with Pr, Nd or a noble gas.", "properties": {"valence offset": {"bar": "missed, with a mean error in a change of 0.92 eV, against a bar of 0.35 and 1.76 for predicting no change", "least_change_taken_as_resolved": "0.95 eV"}, "conduction offset": {"bar": "missed, with a mean error in a change of 0.70 eV, against a bar of 0.35 and 1.42 for predicting no change", "least_change_taken_as_resolved": "0.95 eV"}}}, "known_limit": "Our DFT code often warns that a k-mesh, which is shifted off Γ, lacks the crystal's symmetry. For 107 bulk crystals with that warning, the HSE06 gaps were within 0.1 eV of VASP's. Its effect on the slabs is untested.", "warnings": ["Nothing tests how far the two crystals would react in time, or whether this interface could be grown. Other faces, endings or oxygen contents can give very different values."], "caution": "Some of these results are doubtful; see the notes after them.", "substrate": {"formula": "Ca2Si", "space_group": "Pnma", "lattice_lengths_A": [7.59, 4.809, 8.998], "face": "(100)", "cells_in_the_ending": 1, "outer_planes_before_relaxing": "Ca, Ca at 1.0 Å, Si₂ at 1.8 Å, Ca at 2.5 Å (the cut goes through a plane of Ca₂, and leaves it partly filled, with Ca)", "on_the_relaxed_bare_face": "each element's outermost atom lies at a depth of 0.0 Å for Ca and 1.1 Å for Si", "hse06_gap_eV": 0.68, "r2scan_rvv10_gap_without_spin_orbit_coupling_eV": 0.5, "spin_orbit_coupling_included": false, "bare_ionisation_energy_eV": 2.46, "bare_electron_affinity_eV": 1.78}, "film": {"formula": "Na2PtO2", "space_group": "Immm", "lattice_lengths_A": [3.136, 4.539, 9.351], "face": "(001)", "cells_in_the_ending": 1, "outer_planes_before_relaxing": "Na, O at 0.3 Å, Pt at 1.6 Å, O at 3.0 Å", "on_the_relaxed_bare_face": "each element's outermost atom lies at a depth of 0.0 Å for Na, 0.2 Å for O and 1.5 Å for Pt", "note": "The lattice lengths are the unstrained crystal's, and the bare levels the strained film's.", "hse06_gap_eV": 3.19, "r2scan_rvv10_gap_without_spin_orbit_coupling_eV": 1.97, "spin_orbit_coupling_included": true, "bare_ionisation_energy_eV": 3.63, "bare_electron_affinity_eV": 0.44}, "fit": "6 cells of Na₂PtO₂(001) on 2 of Ca₂Si(100), with [010] along [001], in 86.5 Å² and 192 atoms; the film is strained by +2.2% and −0.9% in the plane and −0.6% along its normal", "values": {"valence_offset_eV": -2.48, "conduction_offset_eV": 0.03, "work_of_separation_J_per_m2": 1.37, "shortest_distance_across_A": 2.2, "interface_dipole_eV": -1.31, "alignment": "between types I and II, as the two conduction edges are nearly level"}, "standard_errors": {}, "definitions": {"valence_offset_eV": "The film's valence edge less the substrate's.", "conduction_offset_eV": "The film's conduction edge less the substrate's.", "work_of_separation_J_per_m2": "The energy to part the interface into two relaxed slabs, with the film still strained.", "shortest_distance_across_A": "The shortest distance between an atom of the substrate and one of the film.", "interface_dipole_eV": "How far joining raises the film's levels against the substrate's, from where a common vacuum level puts them."}, "search": ["the learned potential PET-MAD, with D3's dispersion, relaxed 32 placings, and has a work of separation of 1.62 J/m² for this one", "Ca₂Si ends, before relaxing and in one cell of its face, in Ca, Ca at 1.0 Å, Si₂ at 1.8 Å, Ca at 2.5 Å (the cut goes through a plane of Ca₂, and leaves it partly filled, with Ca)", "Na₂PtO₂ ends, before relaxing and in one cell of its face, in Na, O at 0.3 Å, Pt at 1.6 Å, O at 3.0 Å"], "other_endings": [], "bonding": "shortest distance across 2.20 Å (O–Ca, the film's atom first); contacts within 1.17 times their covalent radii and 0.7 Å of both atoms' shortest: O–Ca 6.9 per nm² at 2.20–2.44 Å, Na–Si 5.8 per nm² at 2.92–3.12 Å, Pt–Ca 1.2 per nm² at 3.02 Å, Na–Ca 2.3 per nm² at 3.64–3.67 Å", "structure": {"cell_A": [[0.0, 8.998, 0.0], [-9.618, 0.0, 0.0], [0.0, 0.0, 53.76]], "symbols": "Ca Ca Si Si Ca Ca Ca Ca Si Si Ca Ca Ca Ca Si Si Ca Ca Ca Ca Si Si Ca Ca Ca Ca Si Si Ca Ca Ca Ca Si Si Ca Ca Ca Ca Si Si Ca Ca Ca Ca Si Si Ca Ca Ca Ca Si Si Ca Ca Ca Ca Si Si Ca Ca Ca Ca Si Si Ca Ca Ca Ca Si Si Ca Ca Na O Pt O Na Na O Pt O Na Na O Pt O Na Na O Pt O Na Na O Pt O Na Na O Pt O Na Na O Pt O Na Na O Pt O Na Na O Pt O Na Na O Pt O Na Na O Pt O Na Na O Pt O Na Na O Pt O Na Na O Pt O Na Na O Pt O Na Na O Pt O Na Na O Pt O Na Na O Pt O Na Na O Pt O Na Na O Pt O Na Na O Pt O Na Na O Pt O Na Na O Pt O Na Na O Pt O Na", "substrate_atoms": 72, "positions_from_the_learned_potential_A": [[-3.61, 7.29, 6.7], [-3.61, 3.65, 7.17], [-1.2, 5.55, 7.82], [-3.61, 0.95, 8.23], [-1.2, 8.47, 8.87], [-1.2, 2.9, 9.76], [-3.6, 6.11, 10.12], [-3.61, 0.68, 11.2], [-1.2, 8.06, 11.86], [-3.61, 3.56, 11.9], [-1.2, 5.18, 12.61], [-1.2, 1.61, 13.63], [-3.61, 7.39, 13.92], [-3.61, 3.82, 14.95], [-1.2, 5.44, 15.65], [-3.61, 0.94, 15.7], [-1.2, 8.32, 16.4], [-1.2, 2.89, 17.43], [-3.61, 6.11, 17.72], [-3.61, 0.68, 18.74], [-1.2, 8.06, 19.45], [-3.61, 3.56, 19.49], [-1.2, 5.18, 20.2], [-1.2, 1.61, 21.22], [-3.61, 7.39, 21.51], [-3.61, 3.82, 22.54], [-1.2, 5.44, 23.24], [-3.6, 0.92, 23.14], [-1.2, 8.3, 23.94], [-1.19, 3.01, 25.01], [-3.68, 6.1, 25.44], [-3.64, 0.63, 26.13], [-1.21, 8.14, 26.88], [-3.59, 3.52, 27.1], [-1.2, 5.43, 27.99], [-1.22, 1.78, 28.21], [-8.42, 7.29, 6.7], [-8.42, 3.65, 7.17], [-6.01, 5.55, 7.82], [-8.42, 0.95, 8.23], [-6.01, 8.47, 8.87], [-6.01, 2.9, 9.76], [-8.41, 6.11, 10.12], [-8.42, 0.68, 11.2], [-6.01, 8.06, 11.86], [-8.42, 3.56, 11.9], [-6.01, 5.18, 12.61], [-6.01, 1.61, 13.63], [-8.42, 7.39, 13.92], [-8.42, 3.82, 14.95], [-6.01, 5.44, 15.65], [-8.42, 0.94, 15.7], [-6.01, 8.32, 16.4], [-6.01, 2.89, 17.43], [-8.42, 6.11, 17.72], [-8.42, 0.68, 18.74], [-6.01, 8.06, 19.45], [-8.42, 3.56, 19.49], [-6.01, 5.18, 20.2], [-6.01, 1.61, 21.22], [-8.42, 7.39, 21.51], [-8.42, 3.82, 22.54], [-6.01, 5.44, 23.24], [-8.43, 0.92, 23.16], [-6.01, 8.34, 23.9], [-6.02, 3.1, 25.22], [-8.33, 6.11, 25.45], [-8.38, 0.63, 26.16], [-6.0, 8.07, 26.89], [-8.45, 3.52, 27.11], [-5.96, 5.55, 28.47], [-5.96, 1.56, 28.64], [-9.16, 5.84, 47.06], [-5.95, 3.59, 46.87], [-7.55, 3.58, 45.6], [-5.95, 3.58, 44.29], [-5.96, 1.33, 43.89], [-7.55, 3.58, 42.56], [-7.56, 5.83, 42.19], [-5.95, 5.83, 40.89], [-7.56, 5.83, 39.59], [-7.56, 3.58, 39.25], [-9.16, 5.83, 37.88], [-5.95, 3.58, 37.54], [-7.56, 3.58, 36.24], [-9.15, 3.59, 34.95], [-5.94, 1.33, 34.62], [-7.52, 3.58, 33.26], [-7.58, 5.83, 32.81], [-5.95, 1.31, 31.6], [-7.53, 1.28, 30.28], [-7.93, 3.57, 30.08], [-9.16, 1.34, 47.06], [-5.95, 8.09, 46.87], [-7.55, 8.08, 45.6], [-5.95, 8.08, 44.29], [-5.96, 5.83, 43.89], [-7.55, 8.08, 42.56], [-7.56, 1.33, 42.19], [-5.95, 1.33, 40.89], [-7.56, 1.33, 39.59], [-7.56, 8.08, 39.25], [-9.16, 1.33, 37.88], [-5.95, 8.08, 37.54], [-7.56, 8.08, 36.24], [-9.16, 8.08, 34.94], [-5.95, 5.84, 34.58], [-7.54, 8.08, 33.21], [-7.56, 1.33, 32.88], [-5.95, 5.82, 31.54], [-7.51, 5.83, 30.2], [-7.76, 8.04, 29.63], [-2.75, 5.84, 47.06], [-9.15, 3.59, 46.87], [-1.14, 3.58, 45.6], [-9.15, 3.58, 44.29], [-9.16, 1.33, 43.89], [-1.14, 3.58, 42.56], [-1.14, 5.83, 42.19], [-9.16, 5.83, 40.89], [-1.14, 5.83, 39.59], [-1.14, 3.58, 39.25], [-2.75, 5.83, 37.88], [-9.16, 3.58, 37.54], [-1.14, 3.58, 36.24], [-2.75, 3.59, 34.95], [-9.13, 1.33, 34.62], [-1.14, 3.59, 33.41], [-1.15, 5.81, 32.77], [-9.14, 1.3, 31.58], [-1.14, 1.35, 30.31], [-1.13, 3.6, 30.74], [-2.75, 1.34, 47.06], [-9.15, 8.09, 46.87], [-1.14, 8.08, 45.6], [-9.15, 8.08, 44.29], [-9.16, 5.83, 43.89], [-1.14, 8.08, 42.56], [-1.14, 1.33, 42.19], [-9.16, 1.33, 40.89], [-1.14, 1.33, 39.59], [-1.14, 8.08, 39.25], [-2.75, 1.33, 37.88], [-9.16, 8.08, 37.54], [-1.14, 8.08, 36.24], [-2.75, 8.08, 34.94], [-9.14, 5.84, 34.58], [-1.14, 8.08, 33.26], [-1.14, 1.37, 32.86], [-9.14, 5.84, 31.48], [-1.14, 5.78, 30.18], [-1.12, 8.07, 30.02], [-5.95, 5.84, 47.06], [-2.74, 3.59, 46.87], [-4.35, 3.58, 45.6], [-2.74, 3.58, 44.29], [-2.75, 1.33, 43.89], [-4.34, 3.58, 42.56], [-4.35, 5.83, 42.19], [-2.75, 5.83, 40.89], [-4.35, 5.83, 39.59], [-4.35, 3.58, 39.25], [-5.95, 5.83, 37.88], [-2.75, 3.58, 37.54], [-4.35, 3.58, 36.24], [-5.95, 3.59, 34.94], [-2.76, 1.32, 34.62], [-4.38, 3.59, 33.27], [-4.32, 5.84, 32.81], [-2.76, 1.31, 31.57], [-4.37, 1.27, 30.27], [-4.02, 3.57, 30.12], [-5.95, 1.34, 47.06], [-2.74, 8.09, 46.87], [-4.35, 8.08, 45.6], [-2.74, 8.08, 44.29], [-2.75, 5.83, 43.89], [-4.34, 8.08, 42.56], [-4.35, 1.33, 42.19], [-2.75, 1.33, 40.89], [-4.35, 1.33, 39.59], [-4.35, 8.08, 39.25], [-5.95, 1.33, 37.88], [-2.75, 8.08, 37.54], [-4.35, 8.08, 36.24], [-5.95, 8.08, 34.94], [-2.76, 5.84, 34.58], [-4.37, 8.08, 33.21], [-4.34, 1.33, 32.87], [-2.77, 5.84, 31.48], [-4.4, 5.84, 30.19], [-4.11, 8.04, 29.6]], "relaxed_positions_A": [[-3.61, 7.29, 6.7], [-3.61, 3.65, 7.17], [-1.2, 5.55, 7.82], [-3.61, 0.95, 8.23], [-1.2, 8.47, 8.87], [-1.2, 2.9, 9.76], [-3.6, 6.11, 10.12], [-3.61, 0.68, 11.2], [-1.2, 8.06, 11.86], [-3.61, 3.56, 11.9], [-1.2, 5.18, 12.61], [-1.2, 1.61, 13.63], [-3.61, 7.39, 13.92], [-3.61, 3.82, 14.95], [-1.2, 5.44, 15.65], [-3.61, 0.94, 15.7], [-1.2, 8.32, 16.4], [-1.2, 2.89, 17.43], [-3.61, 6.11, 17.72], [-3.61, 0.68, 18.74], [-1.2, 8.06, 19.45], [-3.61, 3.56, 19.49], [-1.2, 5.18, 20.2], [-1.2, 1.61, 21.22], [-3.61, 7.39, 21.51], [-3.61, 3.82, 22.54], [-1.2, 5.44, 23.24], [-3.59, 0.94, 23.22], [-1.2, 8.29, 23.96], [-1.19, 2.96, 24.96], [-3.68, 6.08, 25.44], [-3.63, 0.62, 26.17], [-1.21, 8.11, 26.95], [-3.59, 3.5, 27.2], [-1.19, 5.39, 27.99], [-1.21, 1.79, 28.22], [-8.42, 7.29, 6.7], [-8.42, 3.65, 7.17], [-6.01, 5.55, 7.82], [-8.42, 0.95, 8.23], [-6.01, 8.47, 8.87], [-6.01, 2.9, 9.76], [-8.41, 6.11, 10.12], [-8.42, 0.68, 11.2], [-6.01, 8.06, 11.86], [-8.42, 3.56, 11.9], [-6.01, 5.18, 12.61], [-6.01, 1.61, 13.63], [-8.42, 7.39, 13.92], [-8.42, 3.82, 14.95], [-6.01, 5.44, 15.65], [-8.42, 0.94, 15.7], [-6.01, 8.32, 16.4], [-6.01, 2.89, 17.43], [-8.42, 6.11, 17.72], [-8.42, 0.68, 18.74], [-6.01, 8.06, 19.45], [-8.42, 3.56, 19.49], [-6.01, 5.18, 20.2], [-6.01, 1.61, 21.22], [-8.42, 7.39, 21.51], [-8.42, 3.82, 22.54], [-6.01, 5.44, 23.24], [-8.43, 0.95, 23.23], [-6.01, 8.33, 23.92], [-6.02, 3.06, 25.16], [-8.32, 6.08, 25.45], [-8.38, 0.61, 26.21], [-6.0, 8.04, 26.95], [-8.43, 3.5, 27.2], [-5.97, 5.48, 28.43], [-5.97, 1.56, 28.64], [-9.16, 5.84, 47.07], [-5.95, 3.59, 46.89], [-7.55, 3.58, 45.61], [-5.95, 3.58, 44.31], [-5.96, 1.33, 43.9], [-7.55, 3.58, 42.58], [-7.56, 5.83, 42.21], [-5.96, 5.83, 40.91], [-7.56, 5.83, 39.6], [-7.56, 3.58, 39.27], [-9.16, 5.83, 37.9], [-5.96, 3.58, 37.56], [-7.56, 3.58, 36.26], [-9.15, 3.59, 34.97], [-5.96, 1.32, 34.63], [-7.53, 3.58, 33.25], [-7.59, 5.82, 32.87], [-5.96, 1.29, 31.65], [-7.53, 1.22, 30.35], [-7.92, 3.55, 30.08], [-9.16, 1.34, 47.07], [-5.95, 8.09, 46.89], [-7.55, 8.08, 45.61], [-5.95, 8.08, 44.31], [-5.96, 5.83, 43.9], [-7.55, 8.08, 42.58], [-7.56, 1.33, 42.21], [-5.96, 1.33, 40.91], [-7.56, 1.33, 39.6], [-7.56, 8.08, 39.27], [-9.16, 1.33, 37.9], [-5.96, 8.08, 37.56], [-7.56, 8.08, 36.26], [-9.16, 8.08, 34.96], [-5.96, 5.84, 34.58], [-7.54, 8.07, 33.19], [-7.57, 1.33, 32.94], [-5.96, 5.82, 31.59], [-7.51, 5.83, 30.27], [-7.81, 7.99, 29.46], [-2.75, 5.84, 47.07], [-9.16, 3.59, 46.89], [-1.14, 3.58, 45.61], [-9.16, 3.58, 44.31], [-9.16, 1.33, 43.9], [-1.14, 3.58, 42.58], [-1.15, 5.83, 42.21], [-9.16, 5.83, 40.91], [-1.15, 5.83, 39.6], [-1.15, 3.58, 39.27], [-2.75, 5.83, 37.9], [-9.16, 3.58, 37.56], [-1.15, 3.58, 36.26], [-2.76, 3.59, 34.97], [-9.15, 1.33, 34.64], [-1.15, 3.59, 33.4], [-1.15, 5.81, 32.82], [-9.15, 1.3, 31.63], [-1.15, 1.32, 30.37], [-1.15, 3.58, 30.67], [-2.75, 1.34, 47.07], [-9.16, 8.09, 46.89], [-1.14, 8.08, 45.61], [-9.16, 8.08, 44.31], [-9.16, 5.83, 43.9], [-1.14, 8.08, 42.58], [-1.15, 1.33, 42.21], [-9.16, 1.33, 40.91], [-1.15, 1.33, 39.6], [-1.15, 8.08, 39.27], [-2.75, 1.33, 37.9], [-9.16, 8.08, 37.56], [-1.15, 8.08, 36.26], [-2.75, 8.08, 34.96], [-9.15, 5.84, 34.59], [-1.15, 8.08, 33.26], [-1.15, 1.37, 32.91], [-9.15, 5.83, 31.53], [-1.15, 5.79, 30.24], [-1.14, 8.06, 29.99], [-5.96, 5.84, 47.07], [-2.74, 3.59, 46.89], [-4.35, 3.58, 45.61], [-2.74, 3.58, 44.31], [-2.75, 1.33, 43.9], [-4.35, 3.58, 42.58], [-4.35, 5.83, 42.21], [-2.75, 5.83, 40.91], [-4.35, 5.83, 39.6], [-4.35, 3.58, 39.27], [-5.96, 5.83, 37.9], [-2.75, 3.58, 37.56], [-4.35, 3.58, 36.26], [-5.96, 3.59, 34.97], [-2.76, 1.33, 34.64], [-4.38, 3.58, 33.25], [-4.32, 5.83, 32.87], [-2.77, 1.3, 31.63], [-4.38, 1.22, 30.34], [-4.03, 3.55, 30.1], [-5.96, 1.34, 47.07], [-2.74, 8.09, 46.89], [-4.35, 8.08, 45.61], [-2.74, 8.08, 44.31], [-2.75, 5.83, 43.9], [-4.35, 8.08, 42.58], [-4.35, 1.33, 42.21], [-2.75, 1.33, 40.91], [-4.35, 1.33, 39.6], [-4.35, 8.08, 39.27], [-5.96, 1.33, 37.9], [-2.75, 8.08, 37.56], [-4.35, 8.08, 36.26], [-5.96, 8.07, 34.96], [-2.76, 5.84, 34.58], [-4.37, 8.07, 33.18], [-4.34, 1.33, 32.94], [-2.77, 5.84, 31.53], [-4.41, 5.84, 30.27], [-4.08, 7.99, 29.4]], "largest_force_eV_per_A": 0.022}, "notes_on_the_results": {"warnings": ["Ca₂Si's bare levels, and so the dipole, are those of its partly filled plane, and may be far from a real surface's. So may the line-up, where the crystals hardly bond."]}, "run_times": ["structure search with the learned potential PET-MAD and D3 (192 atoms): 374 s on 16 vCPUs (AMD EPYC).", "r²SCAN+rVV10 potentials and edges of a bulk crystal in our DFT code, 2 runs (5 to 12 atoms): 5 to 7 s each on 16 vCPUs (AMD EPYC).", "HSE06 band edges of a bulk crystal in our DFT code, 2 runs (5 to 12 atoms): 7 to 19 s each on 16 vCPUs (AMD EPYC, Intel Xeon).", "r²SCAN+rVV10 relaxation of a slab in our DFT code, 3 runs (72 to 192 atoms): 138 to 1,535 s each on 16 vCPUs (Intel Xeon).", "r²SCAN+rVV10 single point of a slab in our DFT code, 3 runs (72 to 192 atoms): 39 to 367 s each on 16 vCPUs (Intel Xeon)."]}